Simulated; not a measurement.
{"formula": "RbPaOCl4", "space_group": "C2/m", "property": "Bader charges", "method": {"name": "r²SCAN+rVV10, with Bader's analysis of the density", "program": "our DFT code", "known_error": "In our tests on over 100 crystals, our DFT code's and VASP's mean charges of an element differed by 0.01 e in the median, and by about 0.3 e at most, in perchlorates, where our DFT code's match a calculation with all the electrons."}, "notes": ["A Bader charge is not an oxidation state: in a salt it's usually smaller, and in an alloy it also counts how the atoms share the space.", "Our own script averages the atoms' charges, and gives any maximum of the density on a bond between two like atoms of a non-metal or metalloid to those atoms.", "The values leave out spin–orbit coupling.", "The remaining notes are on the crystal's structure and ground state.", "Few compounds of Pa have been made, so a missing competing phase is likelier than usual.", "Where empty 5f levels set the gap, that in r²SCAN+rVV10 can be far narrower than a hybrid functional's, and we haven't tested it against measurement.", "With spin–orbit coupling a gap in r²SCAN+rVV10 is usually too narrow, so it needn't be nearer the real one than the gap without."], "caution": "The crystal's structure or ground state is in some doubt; see the notes after the results.", "values": {"mean_charges_e": {"Rb": 0.87, "Pa": 2.84, "O": -1.14, "Cl": -0.64}, "mean_basin_volumes_Å3": {"Rb": 27.1, "Pa": 17.2, "O": 16.6, "Cl": 31.8}}, "structure": {"cell": {"a": 12.089, "b": 4.167, "c": 7.931, "beta": 109.67}, "sites": [["Rb", "2a", 0, 0, 0], ["Pa", "2d", 0, 0.5, 0.5], ["O", "2c", 0, 0, 0.5], ["Cl", "4i", 0.3444, 0, 0.1784], ["Cl", "4i", 0.3503, 0, 0.6708]], "relaxed_in": "r²SCAN+rVV10", "starting_structure": "a guess, made by putting other elements into another crystal's structure, and relaxing or resizing it with learned potentials"}, "ground_state": {"method": "r²SCAN+rVV10", "program": "our DFT code", "energy_above_hull_meV_per_atom": 0, "magnetic_order": "none"}, "notes_on_the_results": {"notes": ["The remaining notes are on the crystal's structure and ground state.", "The crystal's strongest bonds, judged by their lengths, formed layers before its relaxation, and now form a three-dimensional network."]}, "run_times": {"this_property": ["Our DFT code, r²SCAN+rVV10 single point with Bader charges (7 atoms, 225 k-points): 63 s on 4 vCPUs (Intel Xeon)."]}}